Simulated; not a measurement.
{"material": "P4mm BaTiO₃(110) on Pnma P₂O₅(100)", "family": "junctions of semiconductors and insulators", "design": {"substrate": "P2O5", "film": "BaTiO3", "fit": 1}, "method": "One abrupt interface between two stoichiometric slabs in vacuum, at 0 K, with the film strained to the substrate. Indices are on the axes of each space group's standard setting. Each crystal was relaxed beforehand in r²SCAN+rVV10 in VASP. The learned potential PET-MAD ranked its faces and endings, and with D3 chose the arrangement, and but for magnetic metals and some other magnets set the film's thinning and inner displacements and each slab's far face, which DFT holds as they are. r²SCAN+rVV10 in our DFT code (PAW, 480 eV, dipole correction) relaxed up to 6 Å on each side of the interface, and the same atoms of each slab alone, for up to three pairs of endings. The values are those of the pair with the highest work of separation less the cost of its two cuts, which is the potential's less what the bare slabs gain in DFT. Band edges are those of the unstrained bulk crystals in HSE06, plus any spin–orbit shift from r²SCAN in VASP, lined up by the atoms' potentials in each slab's middle, and followed to the interface along any field there.", "check_against_measurements": {"summary": "The valence offsets were compared with published measurements on 103 pairs, whatever face was measured, and the conduction offsets on 40, many of them derived from measured gaps. They were 0.91 and 0.93 eV off (root mean square). Half of the valence offsets were within 0.38 eV, but 19 missed by over 1 eV, and the worst by 3.9 eV. Sorted afterwards, those with a face that is said to be made neutral by a partly filled plane, or with a warning of a field, did no better than predicting no change, and those with a gap of over 6 eV were about 1.2 eV off. The work and the dipole are unchecked. About a fifth of the library was added after this comparison: most of its magnets, ordered alloys and semimetals, every crystal of over 24 atoms, and those with Pr, Nd or a noble gas.", "properties": {"valence offset": {"bar": "missed, with a mean error in a change of 0.92 eV, against a bar of 0.35 and 1.76 for predicting no change", "least_change_taken_as_resolved": "0.95 eV"}, "conduction offset": {"bar": "missed, with a mean error in a change of 0.70 eV, against a bar of 0.35 and 1.42 for predicting no change", "least_change_taken_as_resolved": "0.95 eV"}}}, "warnings": ["Only those faces of P₂O₅ that have small cells were tried, so it may have one of lower energy.", "Nothing tests how far the two crystals would react in time, or whether this interface could be grown. Other faces, endings or oxygen contents can give very different values."], "caution": "Some of these results are doubtful; see the notes after them.", "substrate": {"formula": "P2O5", "space_group": "Pnma", "lattice_lengths_A": [9.046, 4.888, 7.095], "face": "(100)", "cells_in_the_ending": 1, "outer_planes_before_relaxing": "O, P at 1.4 Å, O₃ at 1.7 Å, PO at 2.6 Å", "on_the_relaxed_bare_face": "each element's outermost atom lies at a depth of 0.0 Å for O and 1.3 Å for P", "hse06_gap_eV": 7.61, "r2scan_rvv10_gap_without_spin_orbit_coupling_eV": 6.35, "spin_orbit_coupling_included": false, "bare_ionisation_energy_eV": 10.94, "bare_electron_affinity_eV": 3.33}, "film": {"formula": "BaTiO3", "space_group": "P4mm", "lattice_lengths_A": [3.976, 3.976, 4.038], "face": "(110)", "cells_in_the_ending": 1, "outer_planes_before_relaxing": "O, BaTiO at 1.4 Å, O₂ at 2.8 Å (the cut goes through a plane of O₂, and leaves it partly filled, with O)", "on_the_relaxed_bare_face": "each element's outermost atom lies at a depth of 0.0 Å for O, 1.0 Å for Ba and 1.2 Å for Ti", "note": "The lattice lengths are the unstrained crystal's, and the bare levels the strained film's.", "hse06_gap_eV": 3.28, "r2scan_rvv10_gap_without_spin_orbit_coupling_eV": 2.21, "spin_orbit_coupling_included": true, "bare_ionisation_energy_eV": 6.89, "bare_electron_affinity_eV": 3.6}, "fit": "3 cells of BaTiO₃(110) on 2 of P₂O₅(100), with [1-11] along [001], in 69.4 Å² and 217 atoms; the film is strained by +2.6% and −0.8% in the plane and +0.6% along its normal", "values": {"valence_offset_eV": 1.89, "conduction_offset_eV": -2.43, "work_of_separation_J_per_m2": 1.18, "shortest_distance_across_A": 1.5, "interface_dipole_eV": -2.16, "alignment": "straddling (type I), with the lower conduction edge in BaTiO₃ and the higher valence edge in BaTiO₃"}, "standard_errors": {}, "definitions": {"valence_offset_eV": "The film's valence edge less the substrate's.", "conduction_offset_eV": "The film's conduction edge less the substrate's.", "work_of_separation_J_per_m2": "The energy to part the interface into two relaxed slabs, with the film still strained.", "shortest_distance_across_A": "The shortest distance between an atom of the substrate and one of the film.", "interface_dipole_eV": "How far joining raises the film's levels against the substrate's, from where a common vacuum level puts them."}, "search": ["the learned potential PET-MAD, with D3's dispersion, relaxed 32 placings, and has a work of separation of 1.07 J/m² for this one", "P₂O₅ ends, before relaxing and in one cell of its face, in O, P at 1.4 Å, O₃ at 1.7 Å, PO at 2.6 Å", "BaTiO₃ ends, before relaxing and in one cell of its face, in O, BaTiO at 1.4 Å, O₂ at 2.8 Å (the cut goes through a plane of O₂, and leaves it partly filled, with O)"], "other_endings": [], "bonding": "shortest distance across 1.50 Å (O–P, the film's atom first); contacts within 1.17 times their covalent radii and 0.7 Å of both atoms' shortest: O–P 1.4 per nm² at 1.50 Å, Ti–O 2.9 per nm² at 2.21–2.41 Å, Ba–O 8.7 per nm² at 2.75–3.10 Å, Ba–P 1.4 per nm² at 3.52 Å", "structure": {"cell_A": [[0.0, 7.095, 0.0], [-9.775, 0.0, 0.0], [0.0, 0.0, 51.84]], "symbols": "O P O O O O P P O O O O P O O P O O O O P P O O O O P O O P O O O O P P O O O O P O O P O O O O P P O O O O P O O P O O O O P P O O O O P O O P O O O O P P O O O O P O O P O O O O P P O O O O P O O P O O O O P P O O O O P O O Ba Ti O O O Ba Ti O O O Ba Ti O O O Ba Ti O O O Ba Ti O O O Ba Ti O O O Ba Ti O O O Ba Ti O O O Ba Ti O O O Ba Ti O O O Ba Ti O O O Ba Ti O O O Ba Ti O O O Ba Ti O O O Ba Ti O O O Ba Ti O O O Ba Ti O O O Ba Ti O O O Ba Ti O O O Ba Ti O O O Ba Ti O O", "substrate_atoms": 112, "positions_from_the_learned_potential_A": [[-1.24, 6.56, 6.54], [-1.22, 5.93, 7.84], [-9.77, 4.97, 8.12], [-2.44, 4.96, 8.14], [-1.22, 2.23, 8.24], [-1.22, 6.87, 9.12], [-3.66, 4.91, 9.13], [-1.22, 1.34, 9.38], [-3.67, 3.37, 9.48], [-3.67, 5.88, 10.2], [-4.88, 1.43, 10.37], [-2.45, 1.43, 10.37], [-3.67, 2.37, 10.69], [-1.22, 4.16, 11.04], [-3.67, 2.89, 12.04], [-1.22, 4.65, 12.41], [-0.01, 5.58, 12.75], [-2.44, 5.58, 12.75], [-1.22, 1.13, 12.84], [-1.22, 3.62, 13.59], [-3.67, 5.63, 13.73], [-1.22, 2.08, 13.92], [-3.67, 0.07, 14.07], [-3.67, 4.67, 14.82], [-4.88, 2.03, 14.9], [-2.45, 2.03, 14.9], [-3.67, 1.11, 15.24], [-1.22, 6.48, 15.57], [-3.67, 0.62, 16.61], [-1.22, 5.99, 16.94], [-0.01, 5.06, 17.28], [-2.44, 5.06, 17.28], [-1.22, 2.42, 17.36], [-1.22, 7.03, 18.11], [-3.67, 5.02, 18.26], [-1.22, 1.47, 18.44], [-3.67, 3.48, 18.59], [-3.67, 5.97, 19.34], [-4.88, 1.51, 19.42], [-2.45, 1.51, 19.42], [-3.66, 2.45, 19.76], [-1.29, 4.19, 20.07], [-3.65, 2.94, 21.14], [-1.24, 4.63, 21.45], [-9.77, 5.56, 21.73], [-2.43, 5.6, 21.9], [-1.35, 1.13, 22.03], [-1.15, 3.62, 22.6], [-3.63, 5.61, 22.87], [-1.49, 2.11, 23.1], [-3.68, 0.04, 23.33], [-3.62, 4.73, 24.03], [-5.05, 1.97, 24.12], [-2.52, 2.28, 24.12], [-4.52, 0.53, 24.59], [-5.65, 6.68, 24.92], [-6.12, 6.56, 6.54], [-6.11, 5.93, 7.84], [-4.88, 4.97, 8.12], [-7.32, 4.96, 8.14], [-6.11, 2.23, 8.24], [-6.11, 6.87, 9.12], [-8.55, 4.91, 9.13], [-6.11, 1.34, 9.38], [-8.56, 3.37, 9.48], [-8.56, 5.88, 10.2], [-9.77, 1.43, 10.37], [-7.34, 1.43, 10.37], [-8.55, 2.37, 10.69], [-6.11, 4.16, 11.04], [-8.55, 2.89, 12.04], [-6.11, 4.65, 12.41], [-4.89, 5.58, 12.75], [-7.32, 5.58, 12.75], [-6.11, 1.13, 12.84], [-6.11, 3.62, 13.59], [-8.55, 5.63, 13.73], [-6.11, 2.08, 13.92], [-8.55, 0.07, 14.07], [-8.55, 4.67, 14.82], [-9.77, 2.03, 14.9], [-7.34, 2.03, 14.9], [-8.55, 1.11, 15.24], [-6.11, 6.48, 15.57], [-8.55, 0.62, 16.61], [-6.11, 5.99, 16.94], [-4.89, 5.06, 17.28], [-7.32, 5.06, 17.28], [-6.11, 2.42, 17.36], [-6.11, 7.03, 18.11], [-8.55, 5.02, 18.26], [-6.11, 1.47, 18.44], [-8.55, 3.48, 18.59], [-8.55, 5.97, 19.34], [-9.77, 1.51, 19.42], [-7.34, 1.51, 19.42], [-8.56, 2.44, 19.77], [-6.08, 4.17, 20.13], [-8.52, 2.94, 21.14], [-6.08, 4.63, 21.5], [-4.85, 5.53, 21.88], [-7.3, 5.55, 21.88], [-6.09, 1.1, 21.91], [-6.09, 3.59, 22.7], [-8.6, 5.56, 22.76], [-6.15, 2.06, 22.98], [-8.65, 0.02, 23.11], [-8.62, 4.7, 23.92], [-0.08, 2.01, 24.09], [-7.43, 1.99, 23.89], [-8.64, 1.08, 24.22], [-8.58, 0.56, 25.63], [-0.65, 5.52, 45.3], [-9.61, 3.16, 44.25], [-9.7, 6.49, 44.06], [-1.37, 0.92, 44.14], [-8.68, 0.93, 42.8], [-0.57, 5.58, 42.64], [-7.98, 5.52, 41.29], [-1.58, 4.3, 41.35], [-3.01, 5.52, 41.34], [-0.57, 5.58, 39.88], [-8.72, 0.84, 39.94], [-9.64, 3.16, 38.5], [-9.73, 6.67, 38.5], [-1.36, 0.79, 38.5], [-8.72, 0.85, 37.05], [-0.57, 5.57, 37.11], [-8.01, 5.52, 35.67], [-1.58, 4.31, 35.67], [-2.99, 5.52, 35.67], [-0.57, 5.58, 34.22], [-8.72, 0.84, 34.28], [-9.64, 3.16, 32.84], [-9.73, 6.67, 32.84], [-1.36, 0.79, 32.84], [-8.73, 0.84, 31.42], [-0.6, 5.58, 31.47], [-8.06, 5.57, 30.05], [-1.57, 4.34, 29.94], [-3.02, 5.48, 30.02], [-0.64, 5.61, 28.67], [-8.71, 0.93, 28.63], [-9.62, 3.26, 26.69], [-0.07, 6.61, 27.16], [-1.33, 0.93, 27.22], [-0.8, 5.58, 26.0], [-3.91, 0.79, 45.3], [-3.09, 5.52, 44.25], [-3.18, 1.76, 44.06], [-4.63, 3.28, 44.14], [-2.17, 3.3, 42.8], [-3.83, 0.85, 42.64], [-1.46, 0.79, 41.29], [-4.84, 6.67, 41.35], [-6.27, 0.79, 41.34], [-3.83, 0.85, 39.88], [-2.2, 3.21, 39.94], [-3.12, 5.52, 38.5], [-3.21, 1.94, 38.5], [-4.61, 3.16, 38.5], [-2.2, 3.21, 37.05], [-3.83, 0.84, 37.11], [-1.49, 0.79, 35.67], [-4.84, 6.67, 35.67], [-6.24, 0.79, 35.67], [-3.83, 0.85, 34.22], [-2.2, 3.21, 34.28], [-3.12, 5.52, 32.84], [-3.21, 1.94, 32.84], [-4.61, 3.16, 32.84], [-2.22, 3.2, 31.35], [-3.83, 0.83, 31.47], [-1.45, 0.79, 30.05], [-4.82, 6.61, 29.98], [-6.22, 0.73, 30.0], [-3.8, 0.78, 28.62], [-2.17, 3.2, 28.48], [-3.24, 5.31, 26.74], [-3.12, 1.86, 27.4], [-4.49, 3.03, 27.19], [-3.64, 0.72, 25.8], [-7.17, 3.15, 45.3], [-6.35, 0.79, 44.25], [-6.44, 4.12, 44.06], [-7.88, 5.65, 44.14], [-5.43, 5.66, 42.8], [-7.09, 3.21, 42.64], [-4.72, 3.16, 41.29], [-8.09, 1.94, 41.35], [-9.53, 3.15, 41.34], [-7.09, 3.21, 39.88], [-5.46, 5.57, 39.94], [-6.38, 0.79, 38.5], [-6.47, 4.31, 38.5], [-7.87, 5.52, 38.5], [-5.46, 5.58, 37.05], [-7.09, 3.21, 37.11], [-4.75, 3.16, 35.67], [-8.1, 1.94, 35.67], [-9.5, 3.16, 35.67], [-7.09, 3.21, 34.22], [-5.46, 5.57, 34.28], [-6.38, 0.79, 32.84], [-6.47, 4.31, 32.84], [-7.87, 5.52, 32.84], [-5.46, 5.53, 31.36], [-7.1, 3.2, 31.51], [-4.74, 3.15, 30.06], [-8.15, 2.0, 30.0], [-9.56, 3.19, 30.04], [-7.09, 3.22, 28.8], [-5.39, 5.58, 28.5], [-6.46, 0.87, 27.25], [-6.61, 4.29, 27.38], [-7.98, 5.52, 27.34], [-7.07, 3.21, 26.15]], "relaxed_positions_A": [[-1.24, 6.56, 6.54], [-1.22, 5.93, 7.84], [-9.77, 4.97, 8.12], [-2.44, 4.96, 8.14], [-1.22, 2.23, 8.24], [-1.22, 6.87, 9.12], [-3.66, 4.91, 9.13], [-1.22, 1.34, 9.38], [-3.67, 3.37, 9.48], [-3.67, 5.88, 10.2], [-4.88, 1.43, 10.37], [-2.45, 1.43, 10.37], [-3.67, 2.37, 10.69], [-1.22, 4.16, 11.04], [-3.67, 2.89, 12.04], [-1.22, 4.65, 12.41], [-0.01, 5.58, 12.75], [-2.44, 5.58, 12.75], [-1.22, 1.13, 12.84], [-1.22, 3.62, 13.59], [-3.67, 5.63, 13.73], [-1.22, 2.08, 13.92], [-3.67, 0.07, 14.07], [-3.67, 4.67, 14.82], [-4.88, 2.03, 14.9], [-2.45, 2.03, 14.9], [-3.67, 1.11, 15.24], [-1.22, 6.48, 15.57], [-3.67, 0.62, 16.61], [-1.22, 5.99, 16.94], [-0.01, 5.06, 17.28], [-2.44, 5.06, 17.28], [-1.22, 2.42, 17.36], [-1.22, 7.03, 18.11], [-3.67, 5.02, 18.26], [-1.22, 1.47, 18.44], [-3.67, 3.48, 18.59], [-3.67, 5.97, 19.34], [-4.88, 1.51, 19.42], [-2.45, 1.51, 19.42], [-3.67, 2.45, 19.78], [-1.27, 3.95, 20.35], [-3.73, 2.95, 21.14], [-1.28, 4.57, 21.67], [-9.81, 5.54, 21.83], [-2.48, 5.59, 21.86], [-1.87, 1.35, 23.07], [-1.29, 3.81, 23.01], [-3.75, 5.57, 22.78], [-1.45, 2.46, 23.9], [-3.82, -0.03, 23.19], [-3.79, 4.64, 23.9], [-4.91, 2.01, 23.88], [-1.99, 2.87, 25.24], [-4.6, 0.55, 24.44], [-5.84, 6.86, 24.67], [-6.12, 6.56, 6.54], [-6.11, 5.93, 7.84], [-4.88, 4.97, 8.12], [-7.32, 4.96, 8.14], [-6.11, 2.23, 8.24], [-6.11, 6.87, 9.12], [-8.55, 4.91, 9.13], [-6.11, 1.34, 9.38], [-8.56, 3.37, 9.48], [-8.56, 5.88, 10.2], [-9.77, 1.43, 10.37], [-7.34, 1.43, 10.37], [-8.55, 2.37, 10.69], [-6.11, 4.16, 11.04], [-8.55, 2.89, 12.04], [-6.11, 4.65, 12.41], [-4.89, 5.58, 12.75], [-7.32, 5.58, 12.75], [-6.11, 1.13, 12.84], [-6.11, 3.62, 13.59], [-8.55, 5.63, 13.73], [-6.11, 2.08, 13.92], [-8.55, 0.07, 14.07], [-8.55, 4.67, 14.82], [-9.77, 2.03, 14.9], [-7.34, 2.03, 14.9], [-8.55, 1.11, 15.24], [-6.11, 6.48, 15.57], [-8.55, 0.62, 16.61], [-6.11, 5.99, 16.94], [-4.89, 5.06, 17.28], [-7.32, 5.06, 17.28], [-6.11, 2.42, 17.36], [-6.11, 7.03, 18.11], [-8.55, 5.02, 18.26], [-6.11, 1.47, 18.44], [-8.55, 3.48, 18.59], [-8.55, 5.97, 19.34], [-9.77, 1.51, 19.42], [-7.34, 1.51, 19.42], [-8.55, 2.45, 19.77], [-6.23, 4.21, 20.04], [-8.55, 2.91, 21.15], [-6.19, 4.69, 21.41], [-4.92, 5.54, 21.72], [-7.35, 5.67, 21.81], [-6.1, 1.16, 21.76], [-6.16, 3.65, 22.58], [-8.59, 5.68, 22.8], [-6.11, 2.11, 22.85], [-8.77, 0.15, 23.07], [-8.47, 4.8, 23.94], [0.15, 2.27, 24.19], [-7.34, 1.99, 23.82], [-8.56, 1.17, 24.24], [-8.49, 0.58, 25.59], [-0.53, 5.48, 45.21], [-9.49, 3.12, 44.17], [-9.57, 6.45, 43.98], [-1.25, 0.88, 44.05], [-8.56, 0.89, 42.72], [-0.45, 5.54, 42.56], [-7.86, 5.48, 41.21], [-1.46, 4.26, 41.26], [-2.89, 5.48, 41.26], [-0.45, 5.54, 39.8], [-8.59, 0.81, 39.86], [-9.51, 3.12, 38.41], [-9.61, 6.63, 38.41], [-1.23, 0.76, 38.41], [-8.59, 0.81, 36.97], [-0.45, 5.54, 37.03], [-7.88, 5.49, 35.59], [-1.46, 4.27, 35.58], [-2.86, 5.49, 35.59], [-0.45, 5.54, 34.14], [-8.59, 0.81, 34.2], [-9.51, 3.12, 32.76], [-9.61, 6.63, 32.76], [-1.23, 0.76, 32.76], [-8.61, 0.8, 31.34], [-0.49, 5.52, 31.37], [-7.89, 5.53, 29.97], [-1.42, 4.34, 29.92], [-2.88, 5.48, 29.91], [-0.49, 5.52, 28.58], [-8.58, 0.9, 28.55], [-9.48, 3.19, 26.96], [0.13, 6.54, 27.09], [-1.25, 0.8, 27.14], [-0.58, 5.52, 25.92], [-3.79, 0.75, 45.21], [-2.97, 5.48, 44.17], [-3.06, 1.72, 43.98], [-4.5, 3.24, 44.05], [-2.04, 3.26, 42.72], [-3.71, 0.81, 42.56], [-1.34, 0.75, 41.21], [-4.71, 6.63, 41.26], [-6.15, 0.75, 41.26], [-3.71, 0.81, 39.8], [-2.08, 3.17, 39.86], [-3.0, 5.49, 38.41], [-3.09, 1.9, 38.41], [-4.49, 3.12, 38.41], [-2.08, 3.17, 36.97], [-3.71, 0.81, 37.03], [-1.37, 0.76, 35.59], [-4.72, 6.63, 35.58], [-6.12, 0.76, 35.59], [-3.71, 0.81, 34.14], [-2.08, 3.17, 34.2], [-3.0, 5.49, 32.76], [-3.09, 1.9, 32.76], [-4.49, 3.12, 32.76], [-2.09, 3.17, 31.27], [-3.69, 0.8, 31.36], [-1.33, 0.76, 29.92], [-4.68, 6.6, 29.91], [-6.1, 0.72, 29.93], [-3.68, 0.82, 28.45], [-2.06, 3.17, 28.4], [-2.98, 5.37, 26.8], [-2.96, 1.94, 27.23], [-4.41, 3.1, 27.1], [-3.7, 0.69, 25.62], [-7.05, 3.11, 45.21], [-6.23, 0.75, 44.17], [-6.32, 4.08, 43.98], [-7.76, 5.61, 44.05], [-5.3, 5.62, 42.72], [-6.97, 3.18, 42.56], [-4.6, 3.12, 41.21], [-7.97, 1.9, 41.26], [-9.4, 3.12, 41.26], [-6.96, 3.17, 39.8], [-5.34, 5.54, 39.86], [-6.26, 0.76, 38.41], [-6.35, 4.27, 38.41], [-7.75, 5.49, 38.41], [-5.34, 5.54, 36.97], [-6.97, 3.17, 37.03], [-4.63, 3.12, 35.59], [-7.98, 1.9, 35.58], [-9.38, 3.12, 35.59], [-6.96, 3.17, 34.14], [-5.34, 5.54, 34.2], [-6.26, 0.76, 32.76], [-6.35, 4.27, 32.76], [-7.75, 5.49, 32.76], [-5.33, 5.51, 31.27], [-6.98, 3.16, 31.42], [-4.58, 3.11, 29.97], [-8.0, 1.95, 29.94], [-9.42, 3.15, 29.94], [-6.94, 3.19, 28.7], [-5.23, 5.59, 28.43], [-6.28, 0.81, 27.21], [-6.41, 4.2, 27.27], [-7.78, 5.5, 27.27], [-6.98, 3.13, 26.07]], "largest_force_eV_per_A": 0.055}, "notes_on_the_results": {"warnings": ["In the slab of BaTiO₃, the elements' potentials have shifted from the bulk's by amounts that differ by 0.43 eV, and their mean places its edges.", "BaTiO₃'s bare levels, and so the dipole, are those of its partly filled plane, and may be far from a real surface's. So may the line-up, where the crystals hardly bond.", "The joined cell has rearranged, moving an atom of O in P₂O₅ by 2.5 Å, and another search could end elsewhere.", "The crystals have begun to react or mix, and the values include that. These atoms have lost at least half of their shortest bonds to their own crystal, and are bonded to the other: 1 O of P₂O₅ (from P to Ti)."]}, "run_times": ["structure search with the learned potential PET-MAD and D3 (217 atoms): 914 s on 16 vCPUs (AMD EPYC).", "r²SCAN+rVV10 potentials and edges of a bulk crystal in our DFT code, 2 runs (5 to 28 atoms): 7 s each on 16 vCPUs (AMD EPYC, Intel Xeon).", "HSE06 band edges of a bulk crystal in our DFT code (28 atoms): 6 s on 60 vCPUs (AMD EPYC).", "HSE06 band edges of a bulk crystal in our DFT code (5 atoms): 14 s on 16 vCPUs (Intel Xeon).", "r²SCAN+rVV10 relaxation of a slab in our DFT code, 3 runs (105 to 217 atoms): 111 to 778 s each on 16 vCPUs (AMD EPYC, Intel Xeon).", "r²SCAN+rVV10 single point of a slab in our DFT code, 3 runs (105 to 217 atoms): 33 to 774 s each on 16 vCPUs (AMD EPYC, Intel Xeon)."]}